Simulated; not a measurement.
{"formula": "FrReF8", "space_group": "P4/nmm", "property": "orbital make-up of the electronic states", "method": {"name": "r²SCAN, with Löwdin's projections of the states", "program": "our DFT code", "known_error": "In our tests on 61 crystals, our DFT code and VASP agreed within 0.05 eV on a centre and 1 point on a share nine times in ten, but another choice of orbitals often changes a share by 10 to 60% of itself, and typically moves a centre by 0.1 eV, or by 0.3 for an early metal's d and 0.7 for a metal's p."}, "notes": ["Our DFT code projects the states on free atoms' orbitals, made orthogonal by Löwdin's method, and our own script averages over energy, so counts and shares are approximate.", "A shell's centre is the mean energy of the middle 80% of its filled states, over all its element's atoms, and its marks are the means around their 10% and 90% points. Its count includes its share of the bonds, so a formally empty shell has one too.", "What a shell has below the lowest energy that is counted, as in the 2s bands of N, O and F, is left out, so its count can be short.", "Energies are from the valence-band top, and states are counted down to −12 eV. A shell may have gaps between its marks, so its centre is a mean and needn't be a level. Weight in a distant band can pull a mark far out, and the centre too.", "The shares of the highest filled and the lowest empty state are means over any states that are degenerate with them. Those within 0.3 eV can differ, since a flatter band nearby can outweigh that state.", "The rest of the states lies in shells that aren't named, such as most elements' outer s, or in no orbital, as between the atoms. Most metals' empty p shells aren't projected on, so their neighbours' counts and shares take in part of that weight.", "These states are calculated without spin–orbit coupling, which would split Re 5d.", "The remaining notes are on the crystal's structure and ground state.", "Nearly all the compounds of Fr from which the hull is built are copies of like elements' compounds, so a missing competing phase is likelier than usual.", "The gap of a halide in r²SCAN is typically 25 to 35% too narrow, by our tests."], "structure": {"origin_choice": 2, "cell": {"a": 8.033, "c": 5.139}, "sites": [["Fr", "2a", 0.75, 0.25, 0], ["Re", "2c", 0.25, 0.25, 0.3846], ["F", "8i", 0.25, 0.0508, 0.5811], ["F", "8j", 0.1096, 0.1096, 0.1821]], "relaxed_in": "r²SCAN", "starting_structure": "a guess, made by putting other elements into another crystal's structure, with its cell estimated from like compounds, by learned potentials and a fit to DFT's volumes"}, "values": {"filled_shells": {"Re 5d": {"electrons_per_atom": 3.4, "centre_eV": -5.36, "lower_mark_eV": -5.6, "upper_mark_eV": -4.7}, "F 2p": {"electrons_per_atom": 5.4, "centre_eV": -2.14, "lower_mark_eV": -5.2, "upper_mark_eV": -0.4}}, "shares_within_0.3_eV_of_the_valence_band_top_percent": {"F 2p": 99, "the rest": 1}, "shares_within_0.3_eV_of_the_conduction_band_bottom_percent": {"Re 5d": 59, "F 2p": 38, "the rest": 3}, "shares_of_the_highest_filled_state_percent": {"F 2p": 99, "the rest": 1}, "shares_of_the_lowest_empty_state_percent": {"Re 5d": 58, "F 2p": 38, "the rest": 4}}, "ground_state": {"method": "r²SCAN", "program": "our DFT code", "energy_above_hull_meV_per_atom": 0, "magnetic_order": "none"}, "run_times": {"this_property": ["Our DFT code, r²SCAN single point with density of states (20 atoms, 45 k-points, 539-point k-mesh for the density of states): 26 s on 16 vCPUs (Intel Xeon)."]}}